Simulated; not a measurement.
{"subject": "Diffusion of B along the Σ13 (510)[001] symmetric tilt boundary of Mo (bcc)", "series": ["Solutes and the host's own atoms diffusing along the Σ13 (510)[001] symmetric tilt boundary of Mo (bcc), in which the moving element changes", "Diffusion of B along grain boundaries of Mo (bcc), in which the boundary changes", "Diffusion of B along the Σ13 (510)[001] symmetric tilt boundary of metals, in which the host changes"], "method": "Plane-wave PAW r²SCAN, at a cutoff of 450 eV, with no spin–orbit coupling, zero-point energy, tunnelling or entropy. The periodic cell has 126 sites and one defect, 9.3 Å from its images. Its size is fixed, as are the atoms at its second boundary, 13.2 Å away. The perfect crystal's cell has 128 sites, and meshes that are about as dense. A learned potential proposed the defect's forms and the hops between them, some of several atoms at once, within about 4.5 Å of the boundary. An optimiser of ours then relaxed on r²SCAN's forces the forms that might be lowest, and the forms and saddles of the lowest routes, aiming at 0.03 eV/Å, on 6 k-points and with a Gaussian smearing of 0.25 eV. Those runs had no spin. Hops in which atoms pass from site to site in a ring round the cell were left out. Each relaxed hop was traced from end to end, in steps that move no atom by more than about 1 Å, so a short one may have no points but its ends and its top. No frequencies were calculated. Each energy is a single point on 30 k-points, with a search for lower electronic states, extrapolated from a smearing of 0.15 eV. There the program solves a few k-points and interpolates to the rest, and the search's trials take a coarser mesh. The other methods are such single points on r²SCAN's deciding structures, on 30 k-points, scaled to their own volume of Mo: PBEsol (300 eV, lengths × 0.9932) and RPBE (300 eV, lengths × 1.008). Lengths, charges and moments are r²SCAN's. A route is a chain of hops that carries B on without end, at least partly along the named direction, and its migration barrier is its highest point over that defect's lowest form. Each activation energy counts from the lowest state in its own cell, so where the boundary binds the mover it can have a higher one than the crystal and still carry more. An activation energy adds the cost of forming that defect from the lowest state of B in the same cell, with the host's atoms taken from or given to the perfect crystal. B was made to travel only as an interstitial.", "known_errors": "In random cases without a gap, a second search, twice as hard and on another potential, changed the easiest direction's value by 0.03 eV on average (2% of the mean value), and by over 0.1 eV in 4 of 32, and the other direction's by 0.02 eV on average (1% of the mean value), and by over 0.1 eV in 3 of 32. In tests, mostly of metals' grain boundaries, a new search in a cell of about twice the area changed the easiest direction's value by 0.15 eV on average (8% of the mean value), and by over 0.1 eV in 7 of 12, and the other direction's by 0.13 eV on average (6% of the mean value), and by over 0.1 eV in 3 of 11. One ordered boundary or interface at 0 K isn't a real one, which is more disordered and has many routes.", "lab_check": "This sort missed its lab check, of activation energies in metals. Differences between guests in one metal were off by 0.41 eV, or 148% of their measured size. Differences between metals' self-diffusion were off by 0.50 eV, or 54% of their measured size. Most guests' measurements are of the triple product, which includes segregation, and were compared with the route's top over the guest in the perfect crystal. The median of three of our higher-energy boundaries stood for a polycrystal. Each was taken in its easiest direction, though a real polycrystal needs the harder ones too.", "clean_boundary": {"method": "r²SCAN", "crystal": "bcc", "sigma": 13, "disorientation_deg": 22.62, "energy_J_m2": 1.951, "excess_volume_A": 0.21, "work_of_separation_J_m2": 4.9, "roomiest_hole_radius_A": 2.31, "roomiest_hole_radius_in_the_bulk_A": 1.76, "repeat_in_coincidence_cells": 1, "found_by": "A search of 3,068 trials on interatomic potentials, ranked by the learned PET-MAD, varied the grains' slide, the boundary's number of atoms and its repeat, at the crystal's composition. r²SCAN relaxed the lowest candidates, and this is the lowest of those that ended soundly, or the simplest that ties with it."}, "in_the_perfect_crystal": [{"defect": "B on a site", "searched": {"PET-MAD": {"starts": 5, "forms": 1}, "r²SCAN": {"forms": 1}}, "forms": [{"form": "A", "B": {"neighbours_A": {"Mo": [2.45, 2.46, 2.46, 2.47, 2.63]}, "next_atom_beyond_those_A": 3.0, "Voronoi_volume_A3": 14.9, "from_the_nearest_Mo_site_A": 0.48, "Bader_charge_e": -0.77}, "over_the_lowest_form_eV": {"r²SCAN": 0.0}}], "lowest_form_over_the_lowest_state_of_B_here_eV": {"r²SCAN": 0.35, "PBEsol": 0.19, "RPBE": 0.39}}, {"defect": "B as an interstitial", "searched": {"PET-MAD": {"starts": 18, "forms": 2, "paths": 10}, "r²SCAN": {"forms": 1, "paths": 1}}, "forms": [{"form": "A", "B": {"neighbours_A": {"Mo": [1.98, 1.98, 2.2, 2.2, 2.21, 2.21]}, "next_atom_beyond_those_A": 3.53, "Voronoi_volume_A3": 9.6, "Bader_charge_e": -1.09}, "over_the_lowest_form_eV": {"r²SCAN": 0.0}}], "lowest_form_over_the_lowest_state_of_B_here_eV": {"r²SCAN": 0.0, "PBEsol": 0.0, "RPBE": 0.0}, "main_hops": [{"hop": 1, "between_forms": ["A", "A"], "atoms_that_move_A": [["B", 1.58]], "B_at_the_top": {"neighbours_A": {"Mo": [2.04, 2.04, 2.04, 2.04]}, "next_atom_beyond_those_A": 2.77, "Voronoi_volume_A3": 10.5, "Bader_charge_e": -0.88}, "top_over_its_two_ends_eV": {"r²SCAN": [1.28, 1.28]}, "top_over_the_lowest_form_eV": {"r²SCAN": 1.28}}], "lowest_route_in_any_direction": {"hops_in_a_repeat": 2, "repeat_A": 3.15, "highest_hop": 1, "migration_barrier_eV": {"r²SCAN": 1.28, "PBEsol": 1.24, "RPBE": 1.2}}}], "at_the_boundary": [{"defect": "B on a site", "searched": {"PET-MAD": {"starts": 24, "forms": 9}, "r²SCAN": {"forms": 1}}, "forms": [{"form": "A", "B": {"height_A": 1.51, "neighbours_A": {"Mo": [2.35, 2.36, 2.43, 2.5, 2.5, 2.64, 2.65, 2.65, 2.8]}, "next_atom_beyond_those_A": 3.23, "Voronoi_volume_A3": 13.0, "from_the_nearest_Mo_site_A": 0.46, "Bader_charge_e": -0.96}, "over_the_lowest_form_eV": {"r²SCAN": 0.0}}], "lowest_form_over_the_lowest_state_of_B_here_eV": {"r²SCAN": 1.86, "PBEsol": 1.84, "RPBE": 1.8}}, {"defect": "B as an interstitial", "searched": {"PET-MAD": {"starts": 104, "forms": 26, "paths": 204}, "r²SCAN": {"forms": 6, "paths": 7, "further_tops_looked_at": 7}}, "forms": [{"form": "A", "B": {"height_A": 0.0, "neighbours_A": {"Mo": [2.32, 2.32, 2.36, 2.36, 2.38, 2.38, 2.38, 2.38]}, "next_atom_beyond_those_A": 3.07, "Voronoi_volume_A3": 10.9, "Bader_charge_e": -1.14}, "over_the_lowest_form_eV": {"r²SCAN": 0.0}}, {"form": "B", "B": {"height_A": 1.6, "neighbours_A": {"Mo": [2.08, 2.15, 2.2, 2.2, 2.23, 2.23]}, "next_atom_beyond_those_A": 3.26, "Voronoi_volume_A3": 10.6, "Bader_charge_e": -1.15}, "over_the_lowest_form_eV": {"r²SCAN": 1.88}}, {"form": "C", "B": {"height_A": 1.26, "neighbours_A": {"Mo": [2.22, 2.24, 2.28, 2.39, 2.5, 2.51, 2.52]}, "next_atom_beyond_those_A": 2.78, "Voronoi_volume_A3": 11.9, "Bader_charge_e": -0.97}, "host_atoms_well_off_their_sites": 1, "over_the_lowest_form_eV": {"r²SCAN": 2.44}}, {"form": "D", "B": {"height_A": 1.39, "neighbours_A": {"Mo": [2.14, 2.14, 2.15, 2.16, 2.21, 2.21]}, "next_atom_beyond_those_A": 2.98, "Voronoi_volume_A3": 10.3, "Bader_charge_e": -1.06}, "host_atoms_well_off_their_sites": 1, "over_the_lowest_form_eV": {"r²SCAN": 2.62}}, {"form": "E", "B": {"height_A": 1.6, "neighbours_A": {"Mo": [2.02, 2.02, 2.16, 2.18, 2.34, 2.34]}, "next_atom_beyond_those_A": 3.33, "Voronoi_volume_A3": 10.3, "Bader_charge_e": -1.06}, "over_the_lowest_form_eV": {"r²SCAN": 3.45}}, {"form": "F", "B": {"height_A": 2.29, "neighbours_A": {"Mo": [2.07, 2.08]}, "next_atom_beyond_those_A": 2.39, "Voronoi_volume_A3": 11.6, "Bader_charge_e": -0.9}, "host_atoms_well_off_their_sites": 1, "over_the_lowest_form_eV": {"r²SCAN": 3.46}}], "lowest_form_over_the_lowest_state_of_B_here_eV": {"r²SCAN": 0.0, "PBEsol": 0.0, "RPBE": 0.0}, "main_hops": [{"hop": 1, "between_forms": ["A", "A"], "atoms_that_move_A": [["B", 3.15]], "B_at_the_top": {"height_A": 0.54, "neighbours_A": {"Mo": [1.99, 2.04, 2.21, 2.29, 2.29]}, "next_atom_beyond_those_A": 3.25, "Voronoi_volume_A3": 12.8, "Bader_charge_e": -0.81}, "top_over_its_two_ends_eV": {"r²SCAN": [2.8, 2.8]}, "top_over_the_lowest_form_eV": {"r²SCAN": 2.8}}, {"hop": 2, "between_forms": ["A", "C"], "atoms_that_move_A": [["B", 2.72], ["Mo", 1.6]], "B_at_the_top": {"height_A": 0.91, "neighbours_A": {"Mo": [2.18, 2.21, 2.22, 2.27, 2.38, 2.4]}, "next_atom_beyond_those_A": 3.09, "Voronoi_volume_A3": 12.8, "Bader_charge_e": -0.87}, "top_over_its_two_ends_eV": {"r²SCAN": [2.98, 0.54]}, "top_over_the_lowest_form_eV": {"r²SCAN": 2.98}}, {"hop": 3, "between_forms": ["D", "F"], "atoms_that_move_A": [["B", 1.55]], "B_at_the_top": {"height_A": 2.05, "neighbours_A": {"Mo": [2.09, 2.09, 2.29, 2.33, 2.53]}, "next_atom_beyond_those_A": 2.72, "Voronoi_volume_A3": 11.7, "Bader_charge_e": -0.89}, "top_over_its_two_ends_eV": {"r²SCAN": [0.87, 0.02]}, "top_over_the_lowest_form_eV": {"r²SCAN": 3.48}}, {"hop": 4, "between_forms": ["E", "B"], "atoms_that_move_A": [["B", 1.5]], "B_at_the_top": {"height_A": 1.53, "neighbours_A": {"Mo": [2.03, 2.04, 2.18, 2.26, 2.29]}, "next_atom_beyond_those_A": 2.68, "Voronoi_volume_A3": 10.8, "Bader_charge_e": -1.0}, "top_over_its_two_ends_eV": {"r²SCAN": [0.07, 1.64]}, "top_over_the_lowest_form_eV": {"r²SCAN": 3.51}}, {"hop": 5, "between_forms": ["E", "F"], "atoms_that_move_A": [["B", 1.46]], "B_at_the_top": {"height_A": 1.92, "neighbours_A": {"Mo": [2.06, 2.13, 2.15, 2.16, 2.2]}, "next_atom_beyond_those_A": 3.09, "Voronoi_volume_A3": 11.6, "Bader_charge_e": -0.88}, "top_over_its_two_ends_eV": {"r²SCAN": [0.4, 0.38]}, "top_over_the_lowest_form_eV": {"r²SCAN": 3.85}}], "lowest_route_along_[001]": {"hops_in_a_repeat": 1, "repeat_A": {"[001]": 3.15, "[1-50]": 0.0}, "highest_hop": 1, "migration_barrier_eV": {"r²SCAN": 2.8, "PBEsol": 2.81, "RPBE": 2.6}}, "lowest_route_along_[1-50]": {"hops_in_a_repeat": 6, "repeat_A": {"[001]": 4.73, "[1-50]": 8.03}, "highest_hop": 5, "migration_barrier_eV": {"r²SCAN": 3.85, "PBEsol": 3.77, "RPBE": 3.5}}}], "result": {"in the perfect crystal": {"carried_in_r²SCAN_by": "B as an interstitial", "activation_energy_eV": {"r²SCAN": 1.28, "PBEsol": 1.24, "RPBE": 1.2}}, "along [001]": {"carried_in_r²SCAN_by": "B as an interstitial", "activation_energy_eV": {"r²SCAN": 2.8, "PBEsol": 2.81, "RPBE": 2.6}}, "along [1-50]": {"carried_in_r²SCAN_by": "B as an interstitial", "activation_energy_eV": {"r²SCAN": 3.85, "PBEsol": 3.77, "RPBE": 3.5}}, "segregation_energy_eV_negative_if_bound": {"r²SCAN": -3.96, "PBEsol": -3.95, "RPBE": -3.64}, "easiest_top_over_the_lowest_state_in_the_perfect_crystal_eV": {"r²SCAN": -1.16, "PBEsol": -1.14, "RPBE": -1.03}, "easiest_direction_less_the_perfect_crystal_eV": {"r²SCAN": 1.52, "PBEsol": 1.58, "RPBE": 1.4}, "agreement": "The methods agree on the sign. In r²SCAN, PBEsol and RPBE the activation energy is higher along the boundary. They span 0.18 eV, or 11% of the largest.", "with_the_segregation_energy_counted": {"about": "That difference plus the segregation energy is the change in the activation energy of the flux of B, while it's dilute and in equilibrium with the perfect crystal. A strongly bound one soon fills its sites, and then gains less.", "easiest_direction_less_the_perfect_crystal_eV": {"r²SCAN": -2.44, "PBEsol": -2.38, "RPBE": -2.23}, "agreement": "The methods agree on the sign. In r²SCAN, PBEsol and RPBE that flux has a lower activation energy along the boundary. They span 0.21 eV, or 9% of the largest."}, "log10_rates": {"about": "The common logarithm of (kT/h) exp(−E/kT), per second, with that activation energy as E. The prefactor is assumed, and entropies and correlation are left out, so it may be off by a few powers of ten.", "at_100_C": {"easiest direction": {"r²SCAN": -24.9, "PBEsol": -25.1, "RPBE": -22.2, "spread": 2.9}, "perfect crystal": {"r²SCAN": -4.4, "PBEsol": -3.9, "RPBE": -3.3, "spread": 1.1}}, "at_400_C": {"easiest direction": {"r²SCAN": -7.8, "PBEsol": -7.9, "RPBE": -6.3, "spread": 1.6}, "perfect crystal": {"r²SCAN": 3.6, "PBEsol": 3.9, "RPBE": 4.2, "spread": 0.6}}}}, "structures": {"of": "B as an interstitial, at the boundary, relaxed in r²SCAN", "cell_A": [[4.7262, 8.0329, 0.0], [-4.7262, 8.0329, 0.0], [0.0, 0.0, 26.3832]], "boundary_at_z_A": 13.19, "symbols": "Mo Mo Mo Mo Mo Mo Mo Mo Mo Mo Mo Mo Mo Mo Mo Mo Mo Mo Mo Mo Mo Mo Mo Mo Mo Mo Mo Mo Mo Mo Mo Mo Mo Mo Mo Mo Mo Mo Mo Mo Mo Mo Mo Mo Mo Mo Mo Mo Mo Mo Mo Mo Mo Mo Mo Mo Mo Mo Mo Mo Mo Mo Mo Mo Mo Mo Mo Mo Mo Mo Mo Mo Mo Mo Mo Mo Mo Mo Mo Mo Mo Mo Mo Mo Mo Mo Mo Mo Mo Mo Mo Mo Mo Mo Mo Mo Mo Mo Mo Mo Mo Mo Mo Mo Mo Mo Mo Mo Mo Mo Mo Mo Mo Mo Mo Mo Mo Mo Mo Mo Mo Mo Mo Mo Mo Mo B", "lowest_form_A": [[0.0, 6.82, 0.0], [1.58, 1.94, 0.0], [0.0, 3.78, 1.27], [0.0, 0.58, 1.61], [0.0, 0.58, 24.78], [0.0, 3.78, 25.11], [-1.58, 14.86, 0.0], [0.0, 9.97, 0.0], [-1.58, 11.81, 1.27], [-1.58, 8.61, 1.61], [-1.58, 8.61, 24.78], [-1.58, 11.81, 25.11], [1.58, 14.86, 0.0], [3.15, 9.97, 0.0], [1.58, 11.81, 1.27], [1.58, 8.61, 1.61], [1.58, 8.61, 24.78], [1.58, 11.81, 25.11], [1.58, 5.63, 2.19], [1.58, 2.46, 2.97], [0.0, 7.41, 3.45], [0.0, 4.35, 4.16], [0.0, 1.22, 4.73], [1.58, 6.18, 5.32], [1.58, 3.08, 5.98], [1.58, -0.0, 6.58], [0.0, 4.95, 7.19], [0.0, 1.85, 7.83], [1.58, 6.81, 8.44], [1.58, 3.69, 9.0], [1.58, 0.62, 9.72], [-0.0, 5.57, 10.2], [0.0, 2.4, 10.92], [1.57, 7.45, 11.57], [1.58, 4.25, 11.91], [1.57, 1.31, 13.19], [0.0, 6.09, 13.19], [1.58, 4.25, 14.48], [1.58, 7.45, 14.81], [0.0, 2.4, 15.47], [0.0, 5.57, 16.18], [1.59, 0.62, 16.66], [1.58, 3.69, 17.38], [1.58, 6.81, 17.95], [0.0, 1.85, 18.55], [0.0, 4.95, 19.19], [1.58, -0.0, 19.8], [1.58, 3.08, 20.41], [1.58, 6.18, 21.06], [0.0, 1.22, 21.65], [0.0, 4.35, 22.22], [0.0, 7.41, 22.94], [1.58, 2.46, 23.41], [1.58, 5.63, 24.2], [0.0, 13.66, 2.19], [0.0, 10.49, 2.97], [-1.58, 15.44, 3.45], [-1.57, 12.38, 4.16], [-1.57, 9.26, 4.73], [0.0, 14.21, 5.32], [0.0, 11.12, 5.98], [0.0, 8.03, 6.58], [-1.57, 12.98, 7.19], [-1.58, 9.88, 7.85], [0.0, 14.84, 8.44], [0.0, 11.72, 9.01], [0.0, 8.65, 9.73], [-1.57, 13.62, 10.2], [-1.57, 10.44, 10.98], [0.0, 15.51, 11.57], [-0.0, 12.3, 11.93], [0.0, 9.23, 13.19], [-1.58, 14.16, 13.19], [0.01, 12.3, 14.46], [0.0, 15.51, 14.81], [-1.56, 10.44, 15.41], [-1.56, 13.62, 16.18], [0.0, 8.65, 16.66], [0.0, 11.72, 17.37], [0.0, 14.84, 17.95], [-1.57, 9.88, 18.54], [-1.57, 12.98, 19.19], [0.0, 8.03, 19.8], [0.0, 11.12, 20.4], [0.0, 14.21, 21.06], [-1.57, 9.26, 21.65], [-1.57, 12.38, 22.22], [-1.57, 15.44, 22.94], [0.0, 10.49, 23.41], [0.0, 13.66, 24.2], [3.15, 13.66, 2.19], [3.15, 10.49, 2.97], [1.58, 15.44, 3.45], [1.58, 12.38, 4.16], [1.58, 9.26, 4.73], [3.15, 14.21, 5.32], [3.15, 11.12, 5.98], [3.15, 8.03, 6.58], [1.58, 12.98, 7.19], [1.57, 9.88, 7.85], [3.15, 14.84, 8.44], [3.14, 11.72, 9.0], [3.14, 8.65, 9.72], [1.57, 13.62, 10.2], [1.57, 10.44, 10.98], [3.16, 15.48, 11.57], [3.15, 12.28, 11.91], [3.16, 9.34, 13.19], [1.58, 14.16, 13.19], [3.16, 12.29, 14.48], [3.16, 15.48, 14.81], [1.57, 10.44, 15.41], [1.57, 13.62, 16.18], [3.14, 8.65, 16.66], [3.15, 11.72, 17.38], [3.15, 14.84, 17.95], [1.58, 9.89, 18.54], [1.58, 12.98, 19.19], [3.15, 8.03, 19.8], [3.16, 11.12, 20.41], [3.15, 14.21, 21.06], [1.58, 9.26, 21.65], [1.58, 12.38, 22.22], [1.58, 15.44, 22.94], [3.15, 10.49, 23.41], [3.15, 13.66, 24.2], [0.0, 3.02, 13.19]], "top_of_the_easiest_route_A": [[0.0, 6.82, 0.0], [1.58, 1.94, 0.0], [0.0, 3.78, 1.27], [0.0, 0.58, 1.61], [0.0, 0.58, 24.78], [0.0, 3.78, 25.11], [-1.58, 14.86, 0.0], [0.0, 9.97, 0.0], [-1.58, 11.81, 1.27], [-1.58, 8.61, 1.61], [-1.58, 8.61, 24.78], [-1.58, 11.81, 25.11], [1.58, 14.86, 0.0], [3.15, 9.97, 0.0], [1.58, 11.81, 1.27], [1.58, 8.61, 1.61], [1.58, 8.61, 24.78], [1.58, 11.81, 25.11], [1.58, 5.64, 2.18], [1.58, 2.47, 2.97], [0.0, 7.42, 3.45], [-0.0, 4.37, 4.16], [-0.0, 1.25, 4.73], [1.58, 6.21, 5.32], [1.58, 3.12, 5.98], [1.57, 0.04, 6.58], [-0.0, 4.99, 7.18], [-0.0, 1.9, 7.85], [1.57, 6.88, 8.43], [1.57, 3.73, 8.99], [1.57, 0.65, 9.7], [-0.06, 5.68, 10.14], [0.03, 2.43, 11.0], [1.58, 7.59, 11.61], [1.57, 4.63, 11.73], [1.58, 1.0, 13.47], [-0.01, 6.1, 13.2], [1.58, 4.16, 14.4], [1.58, 7.42, 14.82], [-0.01, 2.36, 15.44], [0.01, 5.51, 16.17], [1.58, 0.56, 16.68], [1.58, 3.63, 17.37], [1.58, 6.76, 17.94], [0.0, 1.8, 18.55], [0.0, 4.91, 19.19], [1.58, -0.04, 19.81], [1.58, 3.05, 20.4], [1.58, 6.15, 21.07], [0.0, 1.2, 21.66], [0.0, 4.32, 22.22], [0.0, 7.39, 22.94], [1.58, 2.45, 23.41], [1.58, 5.62, 24.2], [-0.0, 13.67, 2.18], [-0.0, 10.51, 2.97], [-1.57, 15.46, 3.45], [-1.58, 12.4, 4.16], [-1.58, 9.28, 4.73], [0.0, 14.24, 5.32], [-0.0, 11.15, 5.98], [-0.0, 8.07, 6.58], [-1.58, 13.02, 7.18], [-1.58, 9.93, 7.85], [0.01, 14.89, 8.42], [0.0, 11.77, 8.99], [-0.0, 8.71, 9.72], [-1.52, 13.72, 10.14], [-1.61, 10.46, 11.0], [0.0, 15.53, 11.6], [-0.04, 12.32, 11.9], [-0.01, 9.24, 13.2], [-1.56, 14.13, 13.2], [0.02, 12.23, 14.45], [-0.02, 15.39, 14.87], [-1.56, 10.39, 15.44], [-1.58, 13.54, 16.16], [0.01, 8.61, 16.67], [0.0, 11.67, 17.38], [0.0, 14.79, 17.96], [-1.57, 9.84, 18.55], [-1.57, 12.94, 19.19], [0.0, 7.99, 19.8], [0.0, 11.08, 20.41], [0.0, 14.18, 21.07], [-1.57, 9.23, 21.66], [-1.57, 12.36, 22.22], [-1.57, 15.43, 22.94], [0.0, 10.48, 23.41], [0.0, 13.66, 24.2], [3.15, 13.67, 2.18], [3.15, 10.51, 2.97], [1.58, 15.46, 3.45], [1.58, 12.4, 4.16], [1.58, 9.28, 4.73], [3.15, 14.24, 5.32], [3.15, 11.15, 5.98], [3.15, 8.07, 6.58], [1.58, 13.02, 7.19], [1.57, 9.93, 7.85], [3.14, 14.89, 8.42], [3.14, 11.77, 9.0], [3.15, 8.71, 9.72], [1.57, 13.64, 10.21], [1.57, 10.51, 10.98], [3.15, 15.52, 11.6], [3.19, 12.32, 11.91], [3.16, 9.25, 13.2], [1.58, 14.07, 13.21], [3.14, 12.23, 14.46], [3.18, 15.39, 14.87], [1.58, 10.38, 15.42], [1.58, 13.54, 16.19], [3.15, 8.6, 16.67], [3.16, 11.67, 17.38], [3.16, 14.79, 17.96], [1.58, 9.84, 18.54], [1.58, 12.94, 19.2], [3.15, 8.0, 19.8], [3.15, 11.08, 20.41], [3.15, 14.18, 21.07], [1.58, 9.23, 21.65], [1.58, 12.36, 22.22], [1.58, 15.43, 22.94], [3.15, 10.48, 23.41], [3.15, 13.66, 24.2], [1.57, 2.82, 12.65]]}, "run_times": ["search for forms and paths on the learned potential PET-MAD, 11 runs (126 to 129 atoms): 3 to 770 s each on 8 vCPUs (AMD EPYC, Intel Xeon).", "search for forms and paths on the learned potential PET-MAD (127 atoms): 1,055 s on 16 vCPUs (AMD EPYC).", "force constants on the learned potential PET-MAD, from which DFT's optimiser starts, 6 runs (126 to 127 atoms): 40 to 146 s each on 8 vCPUs (AMD EPYC, Intel Xeon).", "r²SCAN relaxations of forms, paths and saddles in the DFT code, 7 runs (126 to 127 atoms): 14 to 150 s each on one H100.", "r²SCAN single point, with a search for lower electronic states, in the DFT code, 15 runs (126 to 129 atoms): 31 to 54 s each on one H100.", "PBEsol stresses of the perfect crystal, for its lattice, in the DFT code (1 atoms): 5 s on 16 vCPUs (AMD EPYC).", "PBEsol single point, with a search for lower electronic states, in the DFT code, 7 runs (126 to 129 atoms): 21 to 34 s each on one H100.", "RPBE stresses of the perfect crystal, for its lattice, in the DFT code (1 atoms): 4 s on 16 vCPUs (AMD EPYC).", "RPBE single point, with a search for lower electronic states, in the DFT code, 7 runs (126 to 129 atoms): 15 to 27 s each on one H100.", "r²SCAN single point, with a search for lower electronic states, in the DFT code (126 atoms): 46 s on one H200.", "PBEsol single point, with a search for lower electronic states, in the DFT code (126 atoms): 20 s on one H200.", "RPBE single point, with a search for lower electronic states, in the DFT code (126 atoms): 19 s on one H200.", "r²SCAN relaxations of forms, paths and saddles in the DFT code, 3 runs (128 to 129 atoms): 441 to 855 s each on 8 vCPUs (AMD EPYC, Intel Xeon).", "r²SCAN single point, with a search for lower electronic states, in the DFT code (128 atoms): 265 s on 16 vCPUs (AMD EPYC).", "PBEsol single point, with a search for lower electronic states, in the DFT code (128 atoms): 143 s on 16 vCPUs (AMD EPYC).", "RPBE single point, with a search for lower electronic states, in the DFT code (128 atoms): 108 s on 16 vCPUs (AMD EPYC)."]}